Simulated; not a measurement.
{"property": "local vibrational modes of a defect", "host": "silicon", "formula": "Si", "defect": "Au on a site of Si paired with an interstitial H", "symbol": "Au_Si–H_i", "charge": "-2", "space_group_of_the_host": "Fd-3m", "series": ["Local modes of an interstitial H paired with another defect, in silicon", "Local modes of Au_Si–H_i in silicon, by charge", "Local modes of Au_Si–H_i(-2) across hosts"], "method": "Every value is calculated by DFT, and not measured, in the plane-wave PAW program VASP 6.6.1, and is in the meta-GGA r²SCAN unless it's under another method's name. The cell has 216 sites, on the lattice of r²SCAN in our DFT code, with one mean-value k-point, a cutoff of 500 eV and the PAW files Au_sv_GW, H_GW and Si. Its charge has a uniform background, and its forces no correction for that. Each run began with a rough one in PBEsol, from neutral atoms, whose mismatch in charge can set off a BRMIX warning there. The form and spin that it starts from were the lowest at this charge in HSE06, in a search of many sites, shapes and spins in our DFT code, on an earlier build, in which this charge is stable for some Fermi levels. That leaves out states whose carrier spreads into the host's bands. Such a search misses a lower form in about 4% of cases. r²SCAN relaxed that start, and moved the light atom (H#1) by ±0.02 Å along three axes. The other force constants began as the perfect supercell's in r²SCAN, with guessed springs for new bonds. Those that a local mode needs were then calculated, by further moves along it, until at least 95% of it lay along calculated moves. That analysis is by our own code. To compare methods, r²SCAN, the screened hybrid HSE06 and the GGAs PBEsol and RPBE were each set to relax the defect in a cell of 64 sites with one k-point, and to move it there along the highest of those modes, up to three (only the highest of a degenerate set), allowing for a small change in their shape. All keep that one lattice. Each method's own would change its values. A stretch's anharmonic levels solve Schrödinger's equation on r²SCAN's curve along that mode alone. That leaves out its coupling to bends, rotation and the neighbours' own motion, which matters most for H between two atoms or in a strong hydrogen bond. There is no dispersion term, spin–orbit coupling, temperature or zero-point expansion of the lattice.", "lab_check": "For modes of H, r²SCAN passed a check against 43 measured lines, mostly stretches, in Si, Ge, III–V and II–VI compounds and oxides. Taking the anharmonic fundamental where one is given, it was 3.3% off on average and 12% at worst, and its changes between defects in one host were 15% off, with the right sign in all 61 that were over 3%. Ten of those stretches have only a harmonic value, which was 5% too high on average. With the same anharmonic shifts, HSE06 was about 4% off (mostly too high), PBEsol 6% (mostly too low) and RPBE 3%. Over both H and heavier atoms, 45 isotope shifts were 4.6% off. Most of the measured lines were read in abstracts, reviews and tables, and no mode in a gap of the host's bands was among them.", "known_error": "In four defects in silicon, a 2×2×2 k-mesh changed the local modes in this cell by at most 1.3%. But it changed the two of H beside Pt by 6% and 25%, and H beside Ag didn't converge on it, so a defect with a deep level and a soft bond can be much further off. Harder PAW files at 950 eV changed 115 defects' modes by 0.5% on average and 7% at most. Moving every atom changed three defects' by at most 0.2%. A mode near a band's edge can count as local in one cell and not in another, and one can be missed if it's weakly localised, above all in a gap, or if it lies mostly on a displaced neighbour. Under 1,000 cm⁻¹ HSE06's values, which come from its forces, are now and then rough. ", "definitions": "A local mode here lies outside the perfect crystal's phonon bands (over 1% above their top, or in a gap and 2.5% clear of them), and has at least 30% of its kinetic energy on the light atoms and their neighbours. The defect's other atoms may have modes of their own, which are given apart, and only where they were calculated and lie over 2% above the bands. The point group is that of the atoms within about 3 Å of the defect, to 0.05 Å. Modes that it makes degenerate are given as one, at their mean, since the cell's shape and its k-points can split them, and can lower the point group too. Wavenumbers are harmonic unless they're called anharmonic, and are for each element's commonest isotope. Whether a mode shows in infrared absorption or Raman scattering isn't calculated. A light atom's force constants and own wavenumbers are with every other atom held, along its three principal axes, and aren't lines of a spectrum. Its quartiles are those of the wavenumbers among which its kinetic energy along that axis is shared once all atoms move. Inside the host's bands these are rough, since they rest mostly on the perfect crystal's force constants, and are no sharp lines. A small v is a vacancy.", "notes": ["In the search this charge was stable over less than 0.15 eV of Fermi levels in HSE06 and not stable in r²SCAN, so it may not occur in equilibrium."], "structure_in_r²SCAN": {"shape": "One Au lies on a 4-fold site of Si, with 1 H at 1.62 Å and 4 Si at 2.38 to 2.40 Å. One H lies between the sites, with 1 Au at 1.62 Å and 6 Si at 2.51 to 2.66 Å. Those two atoms are 1.62 Å apart.", "point_group": "C3v", "atoms_Å": {"H#1": "0.000 0.000 0.000", "Au#2": "0.926 -0.949 -0.923"}, "largest_force_left_eV/Å": 0.007}, "electrons_in_r²SCAN": {"net_spin_μB": 0, "least_gap_within_one_spin_at_the_k_point_eV": 0.5, "energies_of_other_net_spins_above_it_unrelaxed_with_64_sites_and_one_k_point_eV": {"2 μB": 0.66}}, "top_of_the_host's_phonon_bands_in_r²SCAN": "519 cm⁻¹, from the force constants of a perfect cell of 216 sites.", "local_modes": [{"r²SCAN_wavenumber_cm⁻¹": 1940, "degeneracy": 1, "lies": "274% above the host's phonon bands", "motion": "It mainly stretches Au#2–H#1.", "shares_of_its_kinetic_energy": {"H#1": 1.0}, "moves_for_a_longest_of_1": {"H#1": "-0.57 0.59 0.57"}, "changes_of_bonds_with_those_moves": {"H#1–Au#2": 1.0}, "direction_of_H#1's_move": "1° from a ⟨111⟩ direction", "isotopes_in_r²SCAN": [{"change": "D in place of H at H#1", "wavenumber_cm⁻¹": 1375, "shift_cm⁻¹": -564.6, "ratio_of_H's_to_D's": 1.411}], "anharmonic_in_r²SCAN": {"fundamental_cm⁻¹": 1836, "change_from_the_harmonic_%": -5.4, "first_overtone_cm⁻¹": 3564, "fundamental_with_D_cm⁻¹": 1323, "ratio_of_H's_to_D's": 1.387, "change_in_Au#2–H#1_in_Å_and_energy_in_eV": ["-0.335 1.455", "-0.168 0.264", "0.000 0.000", "0.168 0.147", "0.335 0.444", "0.503 0.765", "0.670 1.053"]}, "by_method_with_64_sites_and_one_k_point_cm⁻¹": {"r²SCAN": 1936, "HSE06": 1953, "PBEsol": 1792, "RPBE": 1795}, "methods'_range_as_%_of_their_mean": 8.6}], "light_atoms_in_r²SCAN": [{"atom": "H#1", "neighbours_Å": {"Au#2": 1.616}, "principal_axes": [{"axis": "-0.57 0.59 0.57", "force_constant_eV/Å²": 13.9, "own_wavenumber_cm⁻¹": 1935, "quartiles_cm⁻¹": [1940, 1940, 1940]}, {"axis": "0.72 0.03 0.69", "force_constant_eV/Å²": 0.9, "own_wavenumber_cm⁻¹": 492, "quartiles_cm⁻¹": [480, 510, 510]}, {"axis": "-0.39 -0.81 0.44", "force_constant_eV/Å²": 0.87, "own_wavenumber_cm⁻¹": 483, "quartiles_cm⁻¹": [470, 490, 510]}], "harmonic_zero_point_energy_saved_by_D_meV": 53}], "bonds_by_method_with_64_sites_and_one_k_point_Å": {"H#1–Au#2": {"r²SCAN": 1.617, "HSE06": 1.616, "PBEsol": 1.644, "RPBE": 1.643}}, "host_crystal": {"primitive_cell_Å": ["0.0000 2.7221 -2.7221", "-2.7221 -2.7221 0.0000", "0.0000 2.7221 2.7221"], "supercell_matrices": {"216 sites": [[-3, -6, -3], [-3, 0, 3], [-3, 0, -3]], "64 sites": [[-2, -4, -2], [-2, 0, 2], [-2, 0, -2]]}}, "run_times": ["r²SCAN relaxation, force constants and local modes, in VASP, in the main cell (217 atoms): 3,802 s on 32 vCPUs (Intel Xeon).", "r²SCAN relaxation and displacements, in VASP, in the small cell (65 atoms): 202 s on 16 vCPUs (AMD EPYC).", "HSE06 relaxation and displacements, in VASP, in the small cell (65 atoms): 544 s on 16 vCPUs (AMD EPYC).", "PBEsol relaxation and displacements, in VASP, in the small cell (65 atoms): 151 s on 16 vCPUs (AMD EPYC).", "RPBE relaxation and displacements, in VASP, in the small cell (65 atoms): 90 s on 16 vCPUs (Intel Xeon).", "r²SCAN single point at another spin, in VASP, in the small cell (65 atoms): 88 s on 16 vCPUs (AMD EPYC)."]}